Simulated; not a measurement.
{"material": "F-43m AlAs(110) on P4₂/mnm Bi₂MgO₆(110)", "family": "junctions of semiconductors and insulators", "design": {"substrate": "Bi2MgO6", "film": "AlAs", "fit": 1}, "method": "One abrupt interface between two stoichiometric slabs in vacuum, at 0 K, with the film strained to the substrate. Indices are on the axes of each space group's standard setting. Each crystal was relaxed beforehand in r²SCAN+rVV10 in VASP. The learned potential PET-MAD ranked its faces and endings, and with D3 chose the arrangement, and but for magnetic metals and some other magnets set the film's thinning and inner displacements and each slab's far face, which DFT holds as they are. r²SCAN+rVV10 in our DFT code (PAW, 480 eV, dipole correction) relaxed up to 6 Å on each side of the interface, and the same atoms of each slab alone, for up to three pairs of endings. The values are those of the pair with the highest work of separation less the cost of its two cuts, which is the potential's less what the bare slabs gain in DFT. Band edges are those of the unstrained bulk crystals in HSE06, plus any spin–orbit shift from r²SCAN in VASP, lined up by the atoms' potentials in each slab's middle, and followed to the interface along any field there.", "check_against_measurements": {"summary": "The valence offsets were compared with published measurements on 103 pairs, whatever face was measured, and the conduction offsets on 40, many of them derived from measured gaps. They were 0.91 and 0.93 eV off (root mean square). Half of the valence offsets were within 0.38 eV, but 19 missed by over 1 eV, and the worst by 3.9 eV. Sorted afterwards, those with a face that is said to be made neutral by a partly filled plane, or with a warning of a field, did no better than predicting no change, and those with a gap of over 6 eV were about 1.2 eV off. The work and the dipole are unchecked. About a fifth of the library was added after this comparison: most of its magnets, ordered alloys and semimetals, every crystal of over 24 atoms, and those with Pr, Nd or a noble gas.", "properties": {"valence offset": {"bar": "missed, with a mean error in a change of 0.92 eV, against a bar of 0.35 and 1.76 for predicting no change", "least_change_taken_as_resolved": "0.95 eV"}, "conduction offset": {"bar": "missed, with a mean error in a change of 0.70 eV, against a bar of 0.35 and 1.42 for predicting no change", "least_change_taken_as_resolved": "0.95 eV"}}}, "known_limit": "Our DFT code often warns that a k-mesh, which is shifted off Γ, lacks the crystal's symmetry. For 107 bulk crystals with that warning, the HSE06 gaps were within 0.1 eV of VASP's. Its effect on the slabs is untested.", "warnings": ["Spin–orbit coupling may close or invert Bi₂MgO₆'s gap, which these edges don't allow for, so they may be out by a few tenths of an eV.", "Nothing tests how far the two crystals would react in time, or whether this interface could be grown. Other faces, endings or oxygen contents can give very different values."], "caution": "Some of these results are doubtful; see the notes after them.", "substrate": {"formula": "Bi2MgO6", "space_group": "P4_2/mnm", "lattice_lengths_A": [4.826, 4.826, 9.764], "face": "(110)", "cells_in_the_ending": 1, "outer_planes_before_relaxing": "O₃, Bi₄Mg₂O₆ at 1.4 Å, O₃ at 2.7 Å", "on_the_relaxed_bare_face": "each element's outermost atom lies at a depth of 0.0 Å for O, 1.3 Å for Bi and 1.3 Å for Mg", "hse06_gap_eV": 1.07, "r2scan_rvv10_gap_without_spin_orbit_coupling_eV": 0.1, "spin_orbit_coupling_included": true, "bare_ionisation_energy_eV": 8.86, "bare_electron_affinity_eV": 7.8}, "film": {"formula": "AlAs", "space_group": "F-43m", "lattice_lengths_A": [5.667, 5.667, 5.667], "face": "(110)", "cells_in_the_ending": 1, "outer_planes_before_relaxing": "AlAs, AlAs at 2.0 Å", "on_the_relaxed_bare_face": "each element's outermost atom lies at a depth of 0.0 Å for As and 0.7 Å for Al", "note": "The lattice lengths are the unstrained crystal's, and the bare levels the strained film's.", "hse06_gap_eV": 1.98, "r2scan_rvv10_gap_without_spin_orbit_coupling_eV": 1.76, "spin_orbit_coupling_included": true, "bare_ionisation_energy_eV": 5.71, "bare_electron_affinity_eV": 3.73}, "fit": "3 cells of AlAs(110) on 1 of Bi₂MgO₆(110), with [1-1-2] along [1-10], in 66.6 Å² and 180 atoms; the film is strained by −0.5% and −1.7% in the plane and +0.8% along its normal", "values": {"valence_offset_eV": 1.56, "conduction_offset_eV": 2.48, "work_of_separation_J_per_m2": 5.26, "shortest_distance_across_A": 1.7, "interface_dipole_eV": -1.59, "alignment": "a broken gap (type III), with the lower conduction edge in Bi₂MgO₆ and the higher valence edge in AlAs"}, "standard_errors": {"valence_offset_eV": 0.2, "conduction_offset_eV": 0.2, "interface_dipole_eV": 0.2}, "definitions": {"valence_offset_eV": "The film's valence edge less the substrate's.", "conduction_offset_eV": "The film's conduction edge less the substrate's.", "work_of_separation_J_per_m2": "The energy to part the interface into two relaxed slabs, with the film still strained.", "shortest_distance_across_A": "The shortest distance between an atom of the substrate and one of the film.", "interface_dipole_eV": "How far joining raises the film's levels against the substrate's, from where a common vacuum level puts them.", "standard_errors": "Rough allowances for tied endings, a field in a slab, charge in r²SCAN's bands or a semimetal's gap on the k-mesh. They aren't statistical, and leave out the method's own error."}, "search": ["the learned potential PET-MAD, with D3's dispersion, relaxed 32 placings, and has a work of separation of 4.03 J/m² for this one", "Bi₂MgO₆ ends, before relaxing and in one cell of its face, in O₃, Bi₄Mg₂O₆ at 1.4 Å, O₃ at 2.7 Å", "AlAs ends, before relaxing and in one cell of its face, in AlAs, AlAs at 2.0 Å"], "other_endings": [], "bonding": "shortest distance across 1.70 Å (Al–O, the film's atom first); contacts within 1.17 times their covalent radii and 0.7 Å of both atoms' shortest: Al–O 18.0 per nm² at 1.70–1.92 Å, As–O 1.5 per nm² at 1.92 Å", "structure": {"cell_A": [[6.825, 0.0, 0.0], [0.0, 9.764, 0.0], [0.0, 0.0, 56.0]], "symbols": "O O O Bi Bi Bi Bi Mg Mg O O O O O O O O O O O O Bi Bi Bi Bi Mg Mg O O O O O O O O O O O O Bi Bi Bi Bi Mg Mg O O O O O O O O O O O O Bi Bi Bi Bi Mg Mg O O O O O O O O O O O O Bi Bi Bi Bi Mg Mg O O O O O O O O O O O O Bi Bi Bi Bi Mg Mg O O O O O O O O O O O O Bi Bi Bi Bi Mg Mg O O O O O O O O O Al As Al As Al As Al As Al As Al As Al As Al As Al As Al As Al As Al As Al As Al As Al As Al As Al As Al As Al As Al As Al As Al As Al As Al As Al As Al As Al As", "substrate_atoms": 126, "positions_from_the_learned_potential_A": [[3.41, 0.0, 7.43], [3.39, 3.24, 7.54], [3.41, 6.52, 7.54], [0.01, 3.23, 8.97], [6.82, 6.54, 8.97], [3.41, 8.13, 8.72], [3.42, 1.64, 8.72], [6.82, 0.0, 8.99], [3.41, 4.88, 8.72], [5.52, 4.88, 8.61], [1.31, 4.89, 8.6], [5.57, 8.17, 8.71], [1.26, 1.6, 8.72], [1.26, 8.17, 8.72], [5.57, 1.6, 8.7], [3.41, 6.51, 10.17], [3.41, 3.24, 10.17], [3.42, 9.76, 10.12], [6.82, 9.76, 10.97], [6.82, 3.29, 10.99], [6.82, 6.48, 10.99], [3.41, 3.26, 12.27], [3.41, 6.51, 12.26], [6.82, 8.14, 12.34], [0.0, 1.62, 12.34], [3.41, 9.76, 12.23], [6.82, 4.88, 12.33], [2.06, 4.88, 12.29], [4.77, 4.88, 12.29], [2.09, 8.16, 12.27], [4.74, 1.6, 12.27], [4.74, 8.16, 12.28], [2.09, 1.6, 12.27], [0.0, 6.49, 13.6], [0.0, 3.27, 13.6], [0.0, 0.0, 13.64], [3.41, 0.0, 14.35], [3.41, 3.27, 14.39], [3.41, 6.49, 14.39], [0.0, 3.25, 15.7], [0.0, 6.51, 15.7], [3.41, 8.14, 15.7], [3.41, 1.63, 15.7], [0.0, 0.0, 15.7], [3.41, 4.88, 15.7], [5.47, 4.88, 15.7], [1.35, 4.88, 15.7], [5.51, 8.15, 15.7], [1.31, 1.61, 15.7], [1.31, 8.15, 15.7], [5.51, 1.61, 15.7], [3.41, 6.49, 17.01], [3.41, 3.27, 17.01], [3.41, 0.0, 17.05], [0.0, 0.0, 17.76], [0.0, 3.27, 17.8], [0.0, 6.49, 17.8], [3.41, 3.25, 19.11], [3.41, 6.51, 19.11], [0.0, 8.14, 19.11], [0.0, 1.63, 19.11], [3.41, 0.0, 19.11], [0.0, 4.88, 19.11], [2.06, 4.88, 19.11], [4.76, 4.88, 19.11], [2.1, 8.15, 19.11], [4.72, 1.61, 19.11], [4.72, 8.15, 19.11], [2.1, 1.61, 19.11], [0.0, 6.49, 20.42], [0.0, 3.27, 20.42], [0.0, 0.0, 20.46], [3.41, 0.0, 21.17], [3.41, 3.27, 21.21], [3.41, 6.49, 21.21], [0.0, 3.25, 22.52], [0.0, 6.51, 22.52], [3.41, 8.14, 22.52], [3.41, 1.63, 22.52], [0.0, 0.0, 22.52], [3.41, 4.88, 22.52], [5.47, 4.88, 22.52], [1.35, 4.88, 22.52], [5.51, 8.15, 22.52], [1.31, 1.61, 22.52], [1.31, 8.15, 22.52], [5.51, 1.61, 22.52], [3.41, 6.49, 23.84], [3.41, 3.27, 23.84], [3.41, 0.0, 23.88], [0.0, 0.0, 24.59], [0.0, 3.27, 24.63], [0.0, 6.49, 24.63], [3.42, 3.24, 25.94], [3.37, 6.46, 25.9], [6.78, 8.12, 25.89], [0.02, 1.65, 25.91], [3.45, 0.02, 25.85], [6.81, 4.86, 25.97], [2.03, 4.85, 26.0], [4.75, 4.9, 26.05], [2.06, 8.19, 26.13], [4.75, 1.62, 25.94], [4.71, 8.09, 25.92], [2.12, 1.58, 26.01], [6.77, 6.56, 27.33], [6.8, 3.14, 27.34], [6.77, 9.69, 27.42], [3.6, 0.03, 27.85], [3.46, 3.33, 28.09], [3.18, 6.67, 28.03], [6.07, 3.31, 29.4], [6.47, 6.71, 29.43], [2.46, 8.41, 28.76], [2.88, 1.92, 29.58], [5.34, 9.72, 28.78], [3.15, 5.01, 29.12], [5.0, 5.37, 29.73], [1.05, 5.04, 29.9], [4.31, 8.51, 29.99], [0.74, 2.02, 30.36], [6.58, 9.08, 31.38], [4.96, 1.4, 30.04], [2.33, 6.43, 31.63], [2.99, 3.68, 30.79], [2.05, 0.97, 32.43], [0.75, 5.09, 47.87], [5.49, 4.13, 48.57], [4.53, 4.83, 46.42], [2.24, 4.02, 46.29], [1.1, 4.85, 44.28], [5.62, 4.04, 44.33], [4.52, 4.84, 42.29], [2.23, 4.02, 42.29], [1.11, 4.84, 40.27], [5.64, 4.02, 40.27], [4.52, 4.84, 38.25], [2.23, 4.02, 38.25], [1.18, 4.79, 36.15], [5.66, 4.07, 36.24], [4.56, 4.83, 34.16], [2.21, 4.14, 34.02], [1.74, 4.71, 31.5], [5.94, 3.85, 32.4], [3.03, 8.34, 47.87], [0.94, 7.38, 48.57], [6.81, 8.08, 46.42], [4.51, 7.27, 46.29], [3.37, 8.1, 44.28], [1.07, 7.3, 44.33], [6.8, 8.09, 42.29], [4.51, 7.28, 42.29], [3.38, 8.09, 40.27], [1.09, 7.28, 40.27], [6.8, 8.09, 38.25], [4.51, 7.28, 38.25], [3.48, 8.05, 36.17], [1.16, 7.24, 36.27], [0.36, 8.19, 34.12], [4.67, 7.29, 34.15], [4.82, 9.09, 31.54], [2.62, 7.78, 32.61], [5.3, 1.83, 47.87], [3.22, 0.87, 48.57], [2.26, 1.57, 46.42], [6.79, 0.76, 46.29], [5.65, 1.59, 44.28], [3.35, 0.79, 44.33], [2.25, 1.58, 42.29], [6.78, 0.77, 42.29], [5.66, 1.58, 40.27], [3.37, 0.77, 40.27], [2.25, 1.58, 38.25], [6.78, 0.77, 38.25], [5.53, 1.64, 36.39], [3.32, 0.74, 36.14], [2.3, 1.72, 34.01], [0.07, 0.78, 34.64], [0.51, 0.92, 31.67], [5.27, 1.63, 33.03]], "relaxed_positions_A": [[3.41, 0.0, 7.43], [3.39, 3.24, 7.54], [3.41, 6.52, 7.54], [0.01, 3.23, 8.97], [6.82, 6.54, 8.97], [3.41, 8.13, 8.72], [3.42, 1.64, 8.72], [6.82, 0.0, 8.99], [3.41, 4.88, 8.72], [5.52, 4.88, 8.61], [1.31, 4.89, 8.6], [5.57, 8.17, 8.71], [1.26, 1.6, 8.72], [1.26, 8.17, 8.72], [5.57, 1.6, 8.7], [3.41, 6.51, 10.17], [3.41, 3.24, 10.17], [3.42, 9.76, 10.12], [6.82, 9.76, 10.97], [6.82, 3.29, 10.99], [6.82, 6.48, 10.99], [3.41, 3.26, 12.27], [3.41, 6.51, 12.26], [6.82, 8.14, 12.34], [0.0, 1.62, 12.34], [3.41, 9.76, 12.23], [6.82, 4.88, 12.33], [2.06, 4.88, 12.29], [4.77, 4.88, 12.29], [2.09, 8.16, 12.27], [4.74, 1.6, 12.27], [4.74, 8.16, 12.28], [2.09, 1.6, 12.27], [0.0, 6.49, 13.6], [0.0, 3.27, 13.6], [0.0, 0.0, 13.64], [3.41, 0.0, 14.35], [3.41, 3.27, 14.39], [3.41, 6.49, 14.39], [0.0, 3.25, 15.7], [0.0, 6.51, 15.7], [3.41, 8.14, 15.7], [3.41, 1.63, 15.7], [0.0, 0.0, 15.7], [3.41, 4.88, 15.7], [5.47, 4.88, 15.7], [1.35, 4.88, 15.7], [5.51, 8.15, 15.7], [1.31, 1.61, 15.7], [1.31, 8.15, 15.7], [5.51, 1.61, 15.7], [3.41, 6.49, 17.01], [3.41, 3.27, 17.01], [3.41, 0.0, 17.05], [0.0, 0.0, 17.76], [0.0, 3.27, 17.8], [0.0, 6.49, 17.8], [3.41, 3.25, 19.11], [3.41, 6.51, 19.11], [0.0, 8.14, 19.11], [0.0, 1.63, 19.11], [3.41, 0.0, 19.11], [0.0, 4.88, 19.11], [2.06, 4.88, 19.11], [4.76, 4.88, 19.11], [2.1, 8.15, 19.11], [4.72, 1.61, 19.11], [4.72, 8.15, 19.11], [2.1, 1.61, 19.11], [0.0, 6.49, 20.42], [0.0, 3.27, 20.42], [0.0, 0.0, 20.46], [3.41, 0.0, 21.17], [3.41, 3.27, 21.21], [3.41, 6.49, 21.21], [0.0, 3.25, 22.52], [0.0, 6.51, 22.52], [3.41, 8.14, 22.52], [3.41, 1.63, 22.52], [0.0, 0.0, 22.52], [3.41, 4.88, 22.52], [5.47, 4.88, 22.52], [1.35, 4.88, 22.52], [5.51, 8.15, 22.52], [1.31, 1.61, 22.52], [1.31, 8.15, 22.52], [5.51, 1.61, 22.52], [3.41, 6.49, 23.84], [3.41, 3.27, 23.84], [3.41, 0.0, 23.88], [0.0, 0.0, 24.59], [0.0, 3.27, 24.63], [0.0, 6.49, 24.63], [3.44, 3.17, 25.93], [3.48, 6.5, 25.88], [6.77, 8.15, 25.88], [-0.01, 1.63, 25.94], [3.43, 0.02, 25.92], [6.83, 4.91, 26.05], [2.06, 5.06, 26.49], [4.82, 4.97, 26.03], [2.08, 8.17, 26.26], [4.8, 1.49, 25.9], [4.7, 8.19, 25.8], [1.99, 1.48, 26.14], [6.71, 6.64, 27.36], [6.61, 3.2, 27.45], [6.72, 9.66, 27.39], [3.65, 0.1, 27.99], [3.55, 3.08, 28.74], [3.66, 6.71, 27.97], [5.59, 3.08, 29.36], [6.33, 6.66, 29.43], [2.51, 8.31, 28.62], [2.19, 1.74, 29.77], [5.41, 9.64, 28.89], [2.94, 4.99, 28.54], [5.03, 5.05, 29.49], [1.38, 5.39, 29.69], [4.48, 8.15, 29.93], [-0.01, 0.11, 30.3], [5.51, 8.87, 32.58], [3.75, 0.83, 30.85], [2.6, 5.95, 32.23], [1.82, 3.14, 31.3], [1.11, 0.74, 33.03], [-0.74, 5.77, 47.98], [4.0, 4.81, 48.68], [3.04, 5.51, 46.53], [0.74, 4.7, 46.4], [-0.4, 5.53, 44.39], [4.13, 4.72, 44.44], [3.03, 5.52, 42.4], [0.74, 4.7, 42.4], [-0.38, 5.52, 40.38], [4.15, 4.7, 40.38], [3.03, 5.52, 38.36], [0.74, 4.7, 38.36], [-0.38, 5.47, 36.32], [4.11, 4.79, 36.29], [3.18, 5.24, 33.92], [0.9, 4.41, 34.48], [1.46, 4.81, 31.33], [6.23, 5.25, 32.76], [1.53, 9.02, 47.98], [-0.55, 8.06, 48.68], [5.32, 8.76, 46.53], [3.02, 7.95, 46.4], [1.88, 8.78, 44.39], [-0.42, 7.98, 44.44], [5.3, 8.77, 42.4], [3.01, 7.96, 42.4], [1.89, 8.77, 40.38], [-0.4, 7.96, 40.38], [5.3, 8.77, 38.36], [3.01, 7.96, 38.36], [1.82, 8.76, 36.41], [-0.46, 7.98, 36.22], [-1.71, 9.03, 34.32], [3.09, 7.72, 34.59], [4.15, 9.0, 31.4], [2.19, 7.82, 32.39], [3.81, 2.52, 47.98], [1.73, 1.55, 48.68], [0.77, 2.25, 46.53], [5.29, 1.45, 46.4], [4.15, 2.27, 44.39], [1.85, 1.47, 44.44], [0.75, 2.26, 42.4], [5.29, 1.45, 42.4], [4.17, 2.26, 40.38], [1.88, 1.45, 40.38], [0.75, 2.26, 38.36], [5.29, 1.45, 38.36], [4.12, 2.39, 36.46], [1.89, 1.42, 36.37], [0.78, 1.93, 34.24], [-1.65, 1.75, 34.41], [0.21, -0.24, 31.94], [4.52, 3.41, 32.66]], "largest_force_eV_per_A": 0.068}, "notes_on_the_results": {"warnings": ["The slab of Bi₂MgO₆ carries a field, by which its levels are put 0.26 eV lower at the interface than in its middle. The values are less sure for that.", "In r²SCAN's narrower gaps the two crystals' bands overlap, so charge that passes between them may make the offsets too small.", "The joined cell has rearranged, moving an atom of O in Bi₂MgO₆ by 4.2 Å and an atom of Al in AlAs by 3.8 Å, and another search could end elsewhere.", "The crystals have begun to react or mix, and the values include that. These atoms have lost at least half of their shortest bonds to their own crystal, and are bonded to the other: 5 O of Bi₂MgO₆ (from Bi to Al), 1 O of Bi₂MgO₆ (from Mg to Al) and 3 Al of AlAs (from As to O)."]}, "run_times": ["structure search with the learned potential PET-MAD and D3 (180 atoms): 472 s on 16 vCPUs (Intel Xeon).", "r²SCAN+rVV10 potentials and edges of a bulk crystal in our DFT code, 2 runs (2 to 18 atoms): 4 to 6 s each on 16 vCPUs (AMD EPYC).", "HSE06 band edges of a bulk crystal in our DFT code, 2 runs (2 to 18 atoms): 6 to 12 s each on 16 vCPUs (AMD EPYC).", "r²SCAN+rVV10 relaxation of a slab in our DFT code, 5 runs (54 to 180 atoms): 45 to 2,169 s each on 16 vCPUs (AMD EPYC).", "r²SCAN+rVV10 single point of a slab in our DFT code, 3 runs (54 to 180 atoms): 16 to 268 s each on 16 vCPUs (AMD EPYC, Intel Xeon)."]}